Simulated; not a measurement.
{"reaction": "TiI4 + Al(N(CH3)2)3 → Ti(N(CH3)2)I3 + Al(N(CH3)2)2I", "what": "Exchange of ligands in the gas: I on Ti changes places with N(CH3)2 on the Al of Al(N(CH3)2)3.", "about": "One reaction of two uncharged molecules in the gas. The first is a precursor for atomic layer or chemical vapour deposition, a fragment of one or the product of its earlier exchanges, and the other a co-reactant, etchant, by-product or radical that it may meet. Such reactions run where doses overlap, and are only analogues of those on a surface. The reaction was listed by rule, so the same pair may react faster in another way, and its molecules may never have been made. Each is taken as a monomer, though some, such as BH3 and many of Al's, dimerise. Formulas show which atoms are joined, and no multiple bonds.", "method": {"program": "PySCF 2.15.1, in Gaussian basis sets with density fitting. Elements beyond Kr have scalar-relativistic core potentials, and lighter ones no relativity.", "search": "The learned potential OrbMol-v2 searched each molecule's shapes, conformers and spins. It sought the path from random guesses with the bonds half made, and by drawing the free molecules together, and followed each saddle down on both sides. Isomers of one complex are taken to interconvert freely.", "structures": "The lowest few forms of each molecule and the lowest path's saddles were relaxed in ωB97X-D3(BJ), in def2-TZVP with def2-SVP on C and H. So were that path's intermediates, and the reactants' complex and the deepest one where the potential binds them by over 34 kJ/mol, in one whole spin. That functional also gave the harmonic vibrations (by finite differences), the dipoles, the Mayer bond orders and the Hirshfeld charges, whose free atoms are spherical, spin-restricted Hartree–Fock ones.", "energies": "Single points on those structures in def2-TZVPD, with no counterpoise correction. ωB97M-V is the main method, and each molecule has the spin that is lowest in it. Open shells are unrestricted, and so is a singlet saddle, pair's complex or molecule with a partly filled d shell, where ωB97X-D3(BJ) finds that lower. Those states were tested for stability only in that functional, from which the others start. The d⁰ molecules of Cr, Ru and Os were tested too, unless a doubt says otherwise, but are taken as open shells only where all four functionals prefer that by 8 kJ/mol or more, since exact exchange favours it. Other singlet molecules are restricted and untested. r²SCAN has no exact exchange, and usually puts barriers too low. Spin–orbit coupling is left out, but for the levels of free O, OH and halogen atoms, which are from separate first-order PBE0 runs in our DFT code.", "thermal_terms": "Ideal gases at 1 bar, of rigid rotors with unscaled harmonic vibrations, each in one conformer. The entropy of modes under about 100 cm⁻¹ is damped by Grimme's formula. All the methods share these terms.", "rates": "Transition-state theory from the free reactants over each saddle, with Eckart's tunnelling. That is in series with their meeting, as hard spheres 5 Å across, and with the products' parting, by detailed balance with such a meeting (or for a single product, with its falling apart at kT/h). They're forward rates, in the limit of high pressure, with any complex in a steady state. An error of 10 kJ/mol changes one eightfold at 300 °C. The shared entropies' error can be tenfold too, and isn't in the spread."}, "known_errors": ["Against measurements on small molecules, ωB97M-V missed three of our five marks. Its reaction enthalpies are off by 7 kJ/mol on average (8%) in 27 cases with no transition metal, which passed, and by 20 (24%) in 14 with one, which missed. Its 16 rates of abstraction are off threefold on average, which passed. Its 12 other rates are off twentyfold, and their changes between like cases by 106%, which missed. The worst are its only two of transition metals: Ti(NMe2)4 with NH3 is ten million times too slow, for no known reason, and Fe(CO)4 with H2, which changes spin, 20,000 times too fast. Its 20 activation energies are off by 7 kJ/mol (42%), which missed. In that order CCSD(T), which lacks that Ti case, is off by 6%, 16%, elevenfold, eightfold and 21%. Four more cases have no calculated rate. Nearly all the rates are of silanes and germanes, and none is of Mo, W, Ru, Rh or Ir, nor of an exchange between centres, a silylation, an addition to an oxo or a transfer of O.", "In 47 random cases with a rate, most of them small, a separate search from other random starts gave one over ten times higher in 1 (2%), by 300,000 times, and over ten times lower in 2.", "DFT refines only the potential's lowest saddle for a stage, unless that fails. "], "molecules": {"TiI4": {"spin": "singlet", "reacting_bonds": ["Ti–I 2.49 Å, order 1.33"], "dipole_D": 0.0, "symmetry_number": 12}, "Al(N(CH3)2)3": {"spin": "singlet", "reacting_bonds": ["Al–N 1.78 Å, order 1.11"], "charges_e": ["Al +0.58"], "dipole_D": 0.0, "symmetry_number": 6}, "Ti(N(CH3)2)I3": {"spin": "singlet", "reacting_bonds": ["Ti–N 1.81 Å, order 1.28"], "dipole_D": 4.19, "symmetry_number": 1}, "Al(N(CH3)2)2I": {"spin": "singlet", "reacting_bonds": ["Al–I 2.46 Å, order 1.13"], "charges_e": ["Al +0.52"], "dipole_D": 2.3, "symmetry_number": 2}}, "reaction_enthalpy_at_298_K_kJ_mol": {"ωB97M-V": -57.1, "PBE0-D3(BJ)": -51.8, "r²SCAN-D4": -44.1, "range": "13.0 kJ/mol, 25% of their mean size", "signs": "agree"}, "of_which_zero_point_kJ_mol": 0.7, "reaction_entropy_at_298_K_J_mol_K": 39.6, "ωB97M-V_reaction_free_energy_at_1_bar_kJ_mol": {"100 °C": -71.8, "200 °C": -75.8, "300 °C": -79.8, "400 °C": -83.8}, "paths": [{"whole_spin": "singlet", "tries": 272, "path": "The lowest found. A lower one may exist.", "stages": [{"saddle_between": "the reactants' complex and an intermediate with both the old and the new bonds, by descents in DFT", "imaginary_mode_cm-1": "64i", "enthalpy_over_the_free_reactants_at_298_K_kJ_mol": {"ωB97M-V": -16.2, "PBE0-D3(BJ)": -22.3, "r²SCAN-D4": -10.9, "range": "11.4 kJ/mol, 69% of their mean size", "signs": "agree"}, "of_which_zero_point_kJ_mol": 2.0, "entropy_at_298_K_J_mol_K": -179.3, "parting": ["Ti–I 2.51 Å, order 1.18", "Al–N 1.80 Å, order 1.06"], "forming": ["Ti–N 3.63 Å, order 0.05", "Al–I 3.09 Å, order 0.20"], "charge_on_the_first_reactants_atoms_e": 0.18, "structure_Å": "Ti 0.00 0.00 0.00; I -0.15 2.05 1.41; I -1.53 -1.64 1.06; I 2.41 -0.62 0.05; I -0.90 0.74 -2.23; Al -1.08 -2.24 -3.05; C 1.70 -2.73 -3.02; H 2.54 -2.43 -2.37; H 1.96 -3.71 -3.47; H 1.65 -2.00 -3.84; N 0.45 -2.78 -2.28; C 0.53 -3.77 -1.22; H 1.35 -3.53 -0.52; H 0.73 -4.79 -1.62; H -0.40 -3.81 -0.64; C -0.22 -0.71 -5.39; H -0.70 0.24 -5.68; H 0.63 -0.44 -4.73; H 0.21 -1.15 -6.31; N -1.14 -1.60 -4.73; C -2.30 -1.88 -5.56; H -2.99 -2.57 -5.05; H -2.01 -2.34 -6.52; H -2.86 -0.95 -5.80; C -2.96 -3.96 -1.67; H -3.82 -4.46 -2.15; H -2.11 -4.66 -1.73; H -3.21 -3.82 -0.60; N -2.65 -2.71 -2.34; C -3.79 -1.83 -2.39; H -4.66 -2.31 -2.87; H -4.12 -1.50 -1.38; H -3.56 -0.92 -2.96"}], "lowest_complexes_found": [{"what": "the products' complex", "enthalpy_over_the_free_reactants_at_298_K_kJ_mol": {"ωB97M-V": -171.2, "PBE0-D3(BJ)": -169.5, "r²SCAN-D4": -141.7, "range": "29.5 kJ/mol, 18% of their mean size", "signs": "agree"}, "entropy_at_298_K_J_mol_K": -212.2, "parting": ["Ti–I 4.32 Å, order 0.00", "Al–N 1.94 Å, order 0.61"], "forming": ["Ti–N 2.11 Å, order 0.67", "Al–I 2.50 Å, order 1.14"], "other_bonds_between_the_two": ["Ti–N 2.12 Å, order 0.67"], "charge_on_the_first_reactants_atoms_e": -0.15}]}], "rates": {"°C": [100, 200, 300, 400], "log10_rate_constant_cm3_per_molecule_and_s": {"ωB97M-V": [-13.6, -14.1, -14.3, -14.5], "PBE0-D3(BJ)": [-12.8, -13.4, -13.7, -14.0], "r²SCAN-D4": [-14.4, -14.6, -14.8, -14.9], "range": [1.6, 1.2, 1.1, 0.9]}, "ωB97M-V_log10_chance_per_collision": [-3.9, -4.4, -4.7, -4.9], "ωB97M-V_limited_at_300_°C_by": "a saddle", "ωB97M-V_tunnelling_factor_at_the_highest_saddle": [1.0, 1.0, 1.0, 1.0]}, "doubts": ["Some of these results are doubtful; see the notes after them."], "notes_on_the_results": {"doubts": ["TiI4 didn't converge in PW6B95-D3(BJ).", "In DFT the singlet path stops at an intermediate, and the rest of the way wasn't followed, so a higher saddle may have been missed.", "Its highest saddle lies below the free reactants in electronic energy, where transition-state theory overstates the rate. No barrier was sought on the way into the complex before it."]}, "run_times": ["search over shapes, conformers and spins, with the learned potential OrbMol-v2, 3 runs (5 to 20 atoms): 17 to 65 s each on 4 vCPUs (AMD EPYC).", "ωB97X-D3(BJ) relaxations and vibrations, and single points in four functionals, in PySCF, 3 runs (5 to 20 atoms): 1,324 to 1,682 s each on 8 vCPUs (AMD EPYC, Intel Xeon).", "search over shapes, conformers and spins, with the learned potential OrbMol-v2 (28 atoms): 123 s on 16 vCPUs (AMD EPYC).", "ωB97X-D3(BJ) relaxations and vibrations, and single points in four functionals, in PySCF (28 atoms): 1,302 s on 16 vCPUs (AMD EPYC).", "search for a reaction's path, with the learned potential OrbMol-v2, 2 runs (33 atoms): 1,866 to 2,203 s each on 16 vCPUs (AMD EPYC).", "ωB97X-D3(BJ) saddle search and vibrations, and single points in four functionals, in PySCF (33 atoms): 25,768 s on 32 vCPUs (AMD EPYC).", "ωB97X-D3(BJ) relaxation of a complex, its vibrations, and single points in four functionals, in PySCF (33 atoms): 10,454 s on 32 vCPUs (AMD EPYC)."]}